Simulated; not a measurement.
{"material": "amorphous Si₈₂La₁₁Mg₇ oxynitride with 26% N", "family": "silicate, aluminate and oxynitride glasses", "design": {"Al": 0, "Mg": 7, "Sr": 0, "La": 11, "Y": 0, "Sc": 0, "Ta": 0, "Ti": 0, "nitrogen": 26}, "nominal_atomic_percent": {"Si": 30.84, "La": 4.14, "Mg": 2.63, "O": 46.17, "N": 16.22}, "method": "One small cell of this glass, which a learned potential quenched from the melt. r²SCAN in the DFT code relaxed the atoms without spin, in a cell whose volume the potential had set, and HSE06 was run on the result. A gap lies between a cell's highest filled and lowest empty levels at Γ, so tail and defect states count. The formation energy is from the elements' crystals and O₂ and N₂ molecules, with no correction. The quench is many orders of magnitude faster than any real melt's, and the glass has no hydrogen or pores, so a deposited film may be denser or lighter. This composition may crystallise, unmix or lose nitrogen when it is really melted.", "check_against_measurements": "None of these values has been checked against measurements.", "atoms_in_the_cell": {"La": 4, "Mg": 2, "N": 12, "O": 36, "Si": 23}, "shows_crystalline_order": false, "formation_energy_ev_per_atom": -2.498, "r2scan_gap_ev": 3.998, "hse06_gap_ev": 5.033, "relaxation": {"converged": true, "steps": 10, "energy_change_ev": -0.115, "largest_force_left_ev_per_angstrom": 0.035}, "structure_from_the_learned_potential": {"cubic_cell_side_angstrom": 10.151, "positions_angstrom": {"La": [[9.627, 2.084, 6.112], [9.864, 0.672, 0.269], [5.157, 1.768, 1.319], [1.252, 8.388, 7.78]], "Mg": [[0.923, 5.266, 4.781], [0.857, 7.538, 2.04]], "N": [[7.631, 8.56, 0.63], [8.511, 2.126, 2.238], [4.591, 6.918, 6.917], [4.106, 4.082, 7.303], [6.323, 0.486, 3.106], [3.889, 5.473, 2.446], [6.312, 8.218, 8.737], [7.593, 8.066, 3.498], [1.19, 3.665, 6.804], [3.412, 1.854, 6.559], [2.889, 4.236, 4.743], [2.966, 7.552, 1.413]], "O": [[4.172, 7.64, 4.194], [8.181, 0.399, 4.698], [8.063, 6.07, 9.488], [9.21, 8.348, 8.595], [1.621, 9.39, 10.005], [3.528, 8.362, 9.009], [8.915, 4.447, 7.474], [0.442, 4.963, 9.268], [9.863, 9.158, 2.04], [0.848, 6.286, 7.005], [1.043, 2.448, 9.944], [7.324, 5.229, 3.264], [3.146, 2.683, 2.486], [0.364, 4.092, 1.654], [6.422, 5.248, 7.799], [1.714, 6.802, 3.641], [7.384, 3.378, 9.374], [4.331, 2.077, 9.341], [9.303, 6.137, 4.808], [2.585, 4.759, 0.319], [2.607, 0.71, 4.247], [1.147, 0.27, 6.432], [8.657, 1.41, 8.143], [5.828, 5.016, 5.331], [6.083, 2.043, 7.479], [7.367, 2.836, 4.614], [0.011, 3.392, 4.163], [5.303, 3.478, 3.302], [5.964, 8.981, 5.462], [4.649, 6.227, 9.781], [4.857, 9.504, 0.566], [9.137, 6.75, 2.142], [3.015, 0.219, 1.694], [0.83, 1.564, 2.441], [6.791, 0.767, 9.772], [3.404, 9.212, 6.185]], "Si": [[6.519, 4.168, 4.166], [3.145, 9.062, 0.467], [4.577, 8.158, 5.688], [7.925, 7.677, 9.265], [3.715, 4.022, 3.346], [3.552, 5.949, 0.815], [7.218, 1.907, 8.625], [5.171, 5.275, 6.793], [3.228, 6.922, 3.11], [6.309, 9.332, 10.032], [8.336, 6.468, 3.635], [7.61, 1.534, 3.526], [4.803, 7.4, 8.598], [0.394, 4.875, 7.641], [9.959, 2.898, 2.648], [2.664, 0.512, 5.872], [6.919, 9.468, 4.22], [8.478, 8.311, 2.056], [7.733, 4.782, 8.564], [4.481, 2.45, 7.795], [2.804, 3.524, 6.272], [1.142, 3.984, 0.204], [2.362, 1.242, 2.76]]}}, "structure_relaxed_by_dft": {"cubic_cell_side_angstrom": 10.151, "positions_angstrom": {"La": [[9.623, 2.076, 6.1], [9.894, 0.692, 0.233], [5.147, 1.785, 1.299], [1.245, 8.343, 7.766]], "Mg": [[0.906, 5.263, 4.82], [0.844, 7.583, 2.131]], "N": [[7.606, 8.561, 0.641], [8.508, 2.157, 2.228], [4.608, 6.919, 6.916], [4.105, 4.076, 7.293], [6.326, 0.499, 3.071], [3.845, 5.454, 2.439], [6.313, 8.215, 8.742], [7.608, 8.087, 3.512], [1.19, 3.626, 6.816], [3.411, 1.84, 6.57], [2.876, 4.232, 4.751], [2.953, 7.541, 1.419]], "O": [[4.211, 7.595, 4.194], [8.174, 0.416, 4.687], [8.033, 6.048, 9.507], [9.242, 8.306, 8.67], [1.641, 9.414, 9.994], [3.529, 8.346, 9.009], [8.924, 4.44, 7.493], [0.459, 4.997, 9.271], [9.848, 9.185, 2.012], [0.875, 6.247, 6.975], [1.068, 2.467, 9.902], [7.313, 5.245, 3.244], [3.168, 2.664, 2.494], [0.398, 4.108, 1.656], [6.434, 5.229, 7.774], [1.721, 6.819, 3.688], [7.368, 3.358, 9.367], [4.344, 2.115, 9.339], [9.295, 6.133, 4.796], [2.613, 4.738, 0.274], [2.536, 0.732, 4.269], [1.146, 0.259, 6.459], [8.662, 1.396, 8.159], [5.833, 5.028, 5.315], [6.097, 2.02, 7.459], [7.366, 2.849, 4.597], [0.018, 3.417, 4.165], [5.307, 3.492, 3.291], [5.955, 9.009, 5.458], [4.654, 6.219, 9.781], [4.84, 9.522, 0.558], [9.138, 6.786, 2.15], [3.008, 0.203, 1.731], [0.823, 1.591, 2.425], [6.777, 0.768, 9.786], [3.397, 9.199, 6.159]], "Si": [[6.526, 4.175, 4.148], [3.139, 9.063, 0.475], [4.583, 8.159, 5.678], [7.919, 7.659, 9.303], [3.713, 4.006, 3.361], [3.546, 5.938, 0.81], [7.217, 1.883, 8.62], [5.174, 5.266, 6.774], [3.221, 6.904, 3.118], [6.298, 9.336, 10.04], [8.332, 6.469, 3.626], [7.611, 1.548, 3.508], [4.807, 7.392, 8.601], [0.409, 4.852, 7.644], [9.956, 2.93, 2.654], [2.652, 0.504, 5.884], [6.911, 9.487, 4.208], [8.476, 8.338, 2.06], [7.728, 4.759, 8.57], [4.504, 2.444, 7.78], [2.8, 3.506, 6.271], [1.151, 3.99, 0.199], [2.347, 1.251, 2.766]]}}, "run_times": ["a learned potential's quench at 7 K/ps in LAMMPS, 4 melts to a run, 4 runs (396 to 399 atoms): 2,874 to 2,998 s each on 4 vCPUs (Intel Xeon).", "a learned potential's quench of 6 small cells in LAMMPS (80 atoms): 256 s on 4 vCPUs (AMD EPYC).", "r²SCAN relaxation, 6 runs (77 to 80 atoms): 23 to 107 s each on 16 vCPUs (AMD EPYC, Intel Xeon).", "r²SCAN single point, 6 runs (77 to 80 atoms): 6 to 19 s each on 16 vCPUs (AMD EPYC, Intel Xeon).", "HSE06 single point, 6 runs (77 to 80 atoms): 17 to 46 s each on 16 vCPUs (AMD EPYC, Intel Xeon)."]}